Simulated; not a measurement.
{"property": "local vibrational modes of a defect", "host": "zinc-blende InP", "formula": "InP", "defect": "N on a site of P paired with P on a site of In", "symbol": "N_P–P_In", "charge": "0", "space_group_of_the_host": "F-43m", "series": ["Local modes of N on a site of P paired with another defect, in zinc-blende InP", "Local modes of N_P–P_In in zinc-blende InP, by charge", "Local modes of N_P–P_In(0) across hosts"], "method": "Every value is calculated by DFT, and not measured, in the plane-wave PAW program VASP 6.6.1, and is in the meta-GGA r²SCAN unless it's under another method's name. The cell has 64 sites, on the lattice of r²SCAN in our DFT code, with a shifted 2×2×2 k-mesh, a cutoff of 500 eV and the PAW files In_d, N_GW_new and P_GW. Each run began with a rough one in PBEsol. The form and spin that it starts from were the lowest at this charge in HSE06, in a search of many sites, shapes and spins in our DFT code, on an earlier build, in which this charge is stable for some Fermi levels. That leaves out states whose carrier spreads into the host's bands. Such a search misses a lower form in about 4% of cases. r²SCAN relaxed that start, and moved each light atom (N#2 and P#1) by ±0.02 Å along three axes. The other force constants began as the perfect supercell's in r²SCAN, with guessed springs for new bonds. Those that a local mode needs were then calculated, by further moves along it, until at least 95% of it lay along calculated moves. That analysis is by our own code. To compare methods, r²SCAN, the screened hybrid HSE06 and the GGAs PBEsol and RPBE were each set to relax the defect in a cell of 64 sites with one k-point, and to move it there along the highest of those modes, up to three (only the highest of a degenerate set), allowing for a small change in their shape. All keep that one lattice. Each method's own would change its values. There is no dispersion term, spin–orbit coupling, temperature or zero-point expansion of the lattice.", "lab_check": "For modes of heavier atoms, r²SCAN passed a check against 45 measured lines in semiconductors, with none in an oxide. It found no mode for one. Its harmonic values of the rest were 2.0% off on average and 9% at worst, and its changes between defects in one host were 8% off, with the right sign in 269 of the 270 that were over 3%. HSE06 was about 2% off, and PBEsol and RPBE 3 to 4% too low. Over both H and heavier atoms, 45 isotope shifts were 4.6% off. Most of the measured lines were read in abstracts, reviews and tables, and no mode in a gap of the host's bands was among them.", "known_error": "No larger cell was tried in this host. In silicon, a cell of this size with this k-mesh mostly gave wavenumbers up to 3% lower than one of 216 sites, and another structure for H beside Pt or Ag. Harder PAW files at 950 eV changed 115 defects' modes by 0.5% on average and 7% at most. Moving every atom changed three defects' by at most 0.2%. A mode near a band's edge can count as local in one cell and not in another, and one can be missed if it's weakly localised, above all in a gap, or if it lies mostly on a displaced neighbour. Under 1,000 cm⁻¹ HSE06's values, which come from its forces, are now and then rough. ", "definitions": "A local mode here lies outside the perfect crystal's phonon bands (over 1% above their top, or in a gap and 2.5% clear of them), and has at least 30% of its kinetic energy on the light atoms and their neighbours. The defect's other atoms may have modes of their own, which are given apart, and only where they were calculated and lie over 2% above the bands. The point group is that of the atoms within about 3 Å of the defect, to 0.05 Å. Modes that it makes degenerate are given as one, at their mean, since the cell's shape and its k-points can split them, and can lower the point group too. Wavenumbers are harmonic unless they're called anharmonic, and are for each element's commonest isotope. Whether a mode shows in infrared absorption or Raman scattering isn't calculated. A light atom's force constants and own wavenumbers are with every other atom held, along its three principal axes, and aren't lines of a spectrum. Its quartiles are those of the wavenumbers among which its kinetic energy along that axis is shared once all atoms move. Inside the host's bands these are rough, since they rest mostly on the perfect crystal's force constants, and are no sharp lines. A small v is a vacancy.", "notes": ["It may have further local modes, whose calculation didn't settle."], "structure_in_r²SCAN": {"shape": "One P lies on a 4-fold site of In, with 3 P at 2.28 Å. One N lies 0.54 Å from a 4-fold site of P, with 3 In at 2.11 Å. Those two atoms are 3.20 Å apart.", "point_group": "C3v", "atoms_Å": {"P#1": "0.000 0.000 0.000", "N#2": "-1.847 -1.846 1.846", "In#3": "-0.338 -2.885 2.883", "In#4": "-2.886 -2.884 0.337", "In#5": "-2.885 -0.338 2.885", "P#6": "-1.252 1.347 -1.347", "P#7": "1.347 1.347 1.252", "P#8": "1.346 -1.252 -1.347", "P#9": "4.353 1.395 4.416"}, "largest_force_left_eV/Å": 0.007}, "electrons_in_r²SCAN": {"net_spin_μB": 0, "least_gap_within_one_spin_at_the_k_point_eV": 1.04, "energies_of_other_net_spins_above_it_unrelaxed_with_64_sites_and_one_k_point_eV": {"2 μB": 1.42}}, "top_of_the_host's_phonon_bands_in_r²SCAN": "341 cm⁻¹, from the force constants of a perfect cell of 216 sites. Those lack the long-range field of the longest longitudinal optical waves, which may lie higher, or in a gap. Without that field a gap among the optical bands can also close, and a mode in it then isn't listed.", "local_modes": [{"r²SCAN_wavenumber_cm⁻¹": 589, "degeneracy": 2, "split_in_this_cell_into_cm⁻¹": [589, 589], "lies": "73% above the host's phonon bands", "shares_of_its_kinetic_energy": {"N#2": 0.94}, "isotopes_in_r²SCAN": [{"change": "¹⁵N in place of ¹⁴N at N#2", "wavenumber_cm⁻¹": 570, "shift_cm⁻¹": -18.7}], "by_method_with_64_sites_and_one_k_point_cm⁻¹": {"r²SCAN": 579, "HSE06": 589, "PBEsol": 541, "RPBE": 541}, "methods'_range_as_%_of_their_mean": 8.5}, {"r²SCAN_wavenumber_cm⁻¹": 378, "degeneracy": 2, "split_in_this_cell_into_cm⁻¹": [378, 377], "lies": "11% above the host's phonon bands", "shares_of_its_kinetic_energy": {"P#1": 0.44, "P#7": 0.19, "P#6": 0.17, "P#8": 0.16}, "by_method_with_64_sites_and_one_k_point_cm⁻¹": {"r²SCAN": 374, "HSE06": 394, "PBEsol": 363, "RPBE": 374}, "methods'_range_as_%_of_their_mean": 8.2}, {"r²SCAN_wavenumber_cm⁻¹": 365, "degeneracy": 1, "lies": "7% above the host's phonon bands", "shares_of_its_kinetic_energy": {"P#1": 0.27, "P#6": 0.23, "P#8": 0.22, "P#7": 0.18}, "moves_for_a_longest_of_1": {"P#1": "-0.54 -0.54 0.65", "N#2": "-0.06 -0.06 0.06", "P#6": "0.25 0.60 -0.65", "P#7": "0.55 0.56 -0.26", "P#8": "0.61 0.25 -0.63", "P#9": "-0.06 0.04 -0.02"}, "changes_of_bonds_with_those_moves": {"P#1–P#7": 0.78, "P#1–P#8": 1.0, "P#1–P#6": 1.01}, "direction_of_P#1's_move": "5° from a ⟨111⟩ direction", "by_method_with_64_sites_and_one_k_point_cm⁻¹": {"r²SCAN": 365, "HSE06": 375, "PBEsol": 353, "RPBE": 362}, "methods'_range_as_%_of_their_mean": 6.1}, {"r²SCAN_wavenumber_cm⁻¹": 279, "degeneracy": 2, "split_in_this_cell_into_cm⁻¹": [280, 279], "lies": "in the gap between the host's phonon bands, from 179 to 295 cm⁻¹", "motion": "It's mostly a motion of other atoms, with under a tenth of its kinetic energy on N#2 and P#1.", "shares_of_its_kinetic_energy": {"P#6": 0.18, "P#8": 0.17, "P#7": 0.15, "P#9": 0.07, "P#1": 0.04}}, {"r²SCAN_wavenumber_cm⁻¹": 265, "degeneracy": 1, "lies": "in the gap between the host's phonon bands, from 179 to 295 cm⁻¹", "motion": "It's mostly a motion of other atoms, with under a tenth of its kinetic energy on N#2 and P#1.", "shares_of_its_kinetic_energy": {"P#8": 0.3, "P#7": 0.29, "P#6": 0.27}, "moves_for_a_longest_of_1": {"P#6": "-0.03 0.66 0.67", "P#7": "0.71 -0.66 -0.01", "P#8": "-0.72 -0.02 -0.70", "P#9": "-0.14 -0.04 -0.07"}}, {"r²SCAN_wavenumber_cm⁻¹": 219, "degeneracy": 1, "lies": "in the gap between the host's phonon bands, from 179 to 295 cm⁻¹", "shares_of_its_kinetic_energy": {"N#2": 0.33, "In#4": 0.15, "In#5": 0.15, "In#3": 0.15, "P#1": 0.06}, "moves_for_a_longest_of_1": {"P#1": "0.17 0.17 -0.15", "N#2": "0.57 0.58 -0.58", "In#3": "0.15 -0.13 0.12", "In#4": "-0.13 -0.13 -0.16", "In#5": "-0.13 0.15 0.13", "P#6": "0.00 0.09 -0.08", "P#7": "0.10 0.09 0.00", "P#8": "0.09 0.00 -0.09"}, "changes_of_bonds_with_those_moves": {"N#2–In#3": 0.39, "N#2–In#4": 0.39, "N#2–In#5": 0.39}, "direction_of_N#2's_move": "0° from a ⟨111⟩ direction", "isotopes_in_r²SCAN": [{"change": "¹⁵N in place of ¹⁴N at N#2", "wavenumber_cm⁻¹": 217, "shift_cm⁻¹": -2.2}]}, {"r²SCAN_wavenumber_cm⁻¹": 205, "degeneracy": 1, "lies": "in the gap between the host's phonon bands, from 179 to 295 cm⁻¹", "motion": "It's shared by P#1 and N#2.", "shares_of_its_kinetic_energy": {"P#1": 0.53, "N#2": 0.12, "P#7": 0.06, "P#8": 0.05, "P#6": 0.05}, "moves_for_a_longest_of_1": {"P#1": "-0.60 -0.59 0.54", "N#2": "0.41 0.42 -0.42", "In#3": "0.03 -0.03 0.03", "In#4": "-0.03 -0.03 -0.04", "In#5": "-0.03 0.03 0.03", "P#6": "-0.08 -0.21 0.19", "P#7": "-0.23 -0.22 0.04", "P#8": "-0.21 -0.07 0.21"}, "changes_of_bonds_with_those_moves": {"N#2–In#3": 0.17, "N#2–In#4": 0.17, "N#2–In#5": 0.17, "P#1–P#7": 0.16, "P#1–P#8": 0.14, "P#1–P#6": 0.14}, "direction_of_P#1's_move": "3° from a ⟨111⟩ direction", "isotopes_in_r²SCAN": [{"change": "¹⁵N in place of ¹⁴N at N#2", "wavenumber_cm⁻¹": 204, "shift_cm⁻¹": -1.0}]}], "light_atoms_in_r²SCAN": [{"atom": "N#2", "neighbours_Å": {"In#3": 2.105, "In#4": 2.105, "In#5": 2.105}, "principal_axes": [{"axis": "0.81 -0.48 0.34", "force_constant_eV/Å²": 16.9, "own_wavenumber_cm⁻¹": 572, "quartiles_cm⁻¹": [590, 590, 590]}, {"axis": "0.08 0.66 0.74", "force_constant_eV/Å²": 16.8, "own_wavenumber_cm⁻¹": 572, "quartiles_cm⁻¹": [590, 590, 590]}, {"axis": "0.58 0.58 -0.58", "force_constant_eV/Å²": 1.78, "own_wavenumber_cm⁻¹": 186, "quartiles_cm⁻¹": [140, 170, 220]}]}, {"atom": "P#1", "neighbours_Å": {"P#7": 2.279, "P#8": 2.279, "P#6": 2.279}, "principal_axes": [{"axis": "0.13 -0.76 -0.63", "force_constant_eV/Å²": 9.34, "own_wavenumber_cm⁻¹": 286, "quartiles_cm⁻¹": [180, 280, 380]}, {"axis": "0.81 -0.29 0.51", "force_constant_eV/Å²": 9.31, "own_wavenumber_cm⁻¹": 286, "quartiles_cm⁻¹": [180, 280, 380]}, {"axis": "-0.57 -0.58 0.58", "force_constant_eV/Å²": 7.44, "own_wavenumber_cm⁻¹": 256, "quartiles_cm⁻¹": [200, 200, 360]}]}], "bonds_by_method_with_64_sites_and_one_k_point_Å": {"mean from N#2 to In#3, In#4 and In#5": {"r²SCAN": 2.111, "HSE06": 2.103, "PBEsol": 2.124, "RPBE": 2.139}, "mean from P#1 to P#7, P#8 and P#6": {"r²SCAN": 2.281, "HSE06": 2.275, "PBEsol": 2.292, "RPBE": 2.286}}, "host_crystal": {"primitive_cell_Å": ["2.9534 -2.9534 0.0000", "-2.9534 0.0000 -2.9533", "2.9534 2.9534 0.0000"], "supercell_matrices": {"64 sites": [[-2, -4, -2], [-2, 0, 2], [-2, 0, -2]]}}, "run_times": ["r²SCAN relaxation, force constants and local modes, in VASP, in the small cell, on a 2×2×2 k-mesh (64 atoms): 12,559 s on 32 vCPUs (AMD EPYC).", "r²SCAN relaxation and displacements, in VASP, in the small cell (64 atoms): 1,718 s on 16 vCPUs (AMD EPYC).", "HSE06 relaxation and displacements, in VASP, in the small cell (64 atoms): 4,426 s on 32 vCPUs (AMD EPYC).", "PBEsol relaxation and displacements, in VASP, in the small cell (64 atoms): 499 s on 16 vCPUs (Intel Xeon).", "RPBE relaxation and displacements, in VASP, in the small cell (64 atoms): 671 s on 16 vCPUs (Intel Xeon).", "r²SCAN single point at another spin, in VASP, in the small cell (64 atoms): 223 s on 16 vCPUs (AMD EPYC)."]}